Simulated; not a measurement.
{"series": "Selective deposition: ZrCl₄ [zirconium tetrachloride] on a layer of each inhibitor on bare TiN(100)", "what_changes": "the inhibitor", "about": "These values are gathered from the members' own records, and the series may have further members that aren't given here. A pair of members is compared in the methods that have both. The methods disagree on it if two put it in opposite orders, each by more than any stated margin, and it's otherwise too close to tell if one is within that margin. Signs are counted likewise. A percentage is null where the mean size is within the margin. Agreement between methods doesn't show that they're right.", "quantities": [{"quantity": "the whole precursor's adsorption energy on the full layer, in eV", "methods_and_checks": ["Plane-wave PAW DFT on slabs in the DFT code. Learned potentials proposed the structures, r²SCAN+rVV10 converged them, and any other method is a single point on those. Energies have no zero-point terms. Each member has the fastest of its searched reactions, by transition-state theory at 250 °C and 10 Pa, so the sort can change along the series. A product can fall back until its by-product leaves, or until a further step uses it up, which is assumed to take a second. An H atom that splits off an arriving molecule on a metal is assumed not to return. The layer is one packing in a small periodic cell, on an ideal slab, and a missing molecule repeats in every cell. A real layer has a range of gaps, and boundaries and dirt, and can spread aside to make room. A co-reactant can also change it, as by hydrolysing a silane's remaining ligands. So these numbers don't say whether a real film grows. No barrier in a layer has been checked against a measurement. Forty cases on layers were searched again, from another seed and with twice the effort. In r²SCAN+rVV10, 76 bound states moved by 0.06 eV on average (5% of the binding), and three were lower by 0.2 to 0.9 eV. 126 reactions' tops moved by 0.15 eV (13% of their mean distance from the gas's level): 12 were lower by 0.2 to 1.3 eV, and 14 higher by 0.2 to 1.0. So the fastest rate at 250 °C moved over a hundredfold on 17 of 75 faces. Both searches share their potentials and their rules for sites, and can miss the same path. These are calculated steps on ideal slabs, and no forecast of whether or where a film grows, even where the methods agree. A rule that we built on such steps called 22 of 50 published cases of selective deposition rightly (44%), where always saying “no selectivity” gets 25."], "members": [{"member": "BuSH [butanethiol]", "r²SCAN+rVV10": -0.34, "rev-vdW-DF2": -0.29, "optB88-vdW": -0.44}, {"member": "aniline", "r²SCAN+rVV10": -0.42, "rev-vdW-DF2": -0.28, "optB88-vdW": -0.47}], "agreement": {"margin": 0.1, "all methods": {"on_each_member's_sign": {"agree": 2, "disagree": 0}, "on_each_pair's_order": {"agree": 0, "disagree": 0, "too_close_to_tell": 1}}, "rev-vdW-DF2 against r²SCAN+rVV10": {"on_each_member's_sign": {"agree": 2, "disagree": 0}, "on_each_pair's_order": {"agree": 0, "disagree": 0, "too_close_to_tell": 1}, "mean_difference": 0.095, "mean_absolute_difference_as_percent_of_the_mean_size": 25.0, "mean_absolute_difference_in_changes_between_members_as_percent_of_their_mean_size": null}, "optB88-vdW against r²SCAN+rVV10": {"on_each_member's_sign": {"agree": 2, "disagree": 0}, "on_each_pair's_order": {"agree": 0, "disagree": 0, "too_close_to_tell": 1}, "mean_difference": -0.075, "mean_absolute_difference_as_percent_of_the_mean_size": 19.7, "mean_absolute_difference_in_changes_between_members_as_percent_of_their_mean_size": null}}}, {"quantity": "the energy of the fastest reaction's top on the full layer, from the reactants, in eV"}, {"quantity": "the whole precursor's adsorption energy on the layer with one molecule missing, in eV", "methods_and_checks": ["Plane-wave PAW DFT on slabs in the DFT code. Learned potentials proposed the structures, r²SCAN+rVV10 converged them, and any other method is a single point on those. Energies have no zero-point terms. Each member has the fastest of its searched reactions, by transition-state theory at 250 °C and 10 Pa, so the sort can change along the series. A product can fall back until its by-product leaves, or until a further step uses it up, which is assumed to take a second. An H atom that splits off an arriving molecule on a metal is assumed not to return. The layer is one packing in a small periodic cell, on an ideal slab, and a missing molecule repeats in every cell. A real layer has a range of gaps, and boundaries and dirt, and can spread aside to make room. A co-reactant can also change it, as by hydrolysing a silane's remaining ligands. So these numbers don't say whether a real film grows. No barrier in a layer has been checked against a measurement. Forty cases on layers were searched again, from another seed and with twice the effort. In r²SCAN+rVV10, 76 bound states moved by 0.06 eV on average (5% of the binding), and three were lower by 0.2 to 0.9 eV. 126 reactions' tops moved by 0.15 eV (13% of their mean distance from the gas's level): 12 were lower by 0.2 to 1.3 eV, and 14 higher by 0.2 to 1.0. So the fastest rate at 250 °C moved over a hundredfold on 17 of 75 faces. Both searches share their potentials and their rules for sites, and can miss the same path. These are calculated steps on ideal slabs, and no forecast of whether or where a film grows, even where the methods agree. A rule that we built on such steps called 22 of 50 published cases of selective deposition rightly (44%), where always saying “no selectivity” gets 25."], "members": [{"member": "BuSH [butanethiol]", "r²SCAN+rVV10": -0.37, "rev-vdW-DF2": -0.33, "optB88-vdW": -0.5}, {"member": "aniline", "r²SCAN+rVV10": -1.54, "rev-vdW-DF2": -1.24, "optB88-vdW": -1.45}], "agreement": {"margin": 0.1, "all methods": {"on_each_member's_sign": {"agree": 2, "disagree": 0}, "on_each_pair's_order": {"agree": 1, "disagree": 0}}, "rev-vdW-DF2 against r²SCAN+rVV10": {"on_each_member's_sign": {"agree": 2, "disagree": 0}, "on_each_pair's_order": {"agree": 1, "disagree": 0}, "mean_difference": 0.17, "mean_absolute_difference_as_percent_of_the_mean_size": 17.8, "mean_absolute_difference_in_changes_between_members_as_percent_of_their_mean_size": 22.2}, "optB88-vdW against r²SCAN+rVV10": {"on_each_member's_sign": {"agree": 2, "disagree": 0}, "on_each_pair's_order": {"agree": 1, "disagree": 0}, "mean_difference": -0.02, "mean_absolute_difference_as_percent_of_the_mean_size": 11.5, "mean_absolute_difference_in_changes_between_members_as_percent_of_their_mean_size": 18.8}}}, {"quantity": "the energy of the fastest reaction's top on the layer with one molecule missing, from the reactants, in eV"}]}